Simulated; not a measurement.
{"property": "nucleation of a metal on a surface: a small cluster, flat against heaped", "metal": "Al", "atoms": 5, "substrate": "monolayer h-BN", "series": ["Al clusters on monolayer h-BN, by the number of atoms", "Clusters of 5 atoms on monolayer h-BN, by the metal", "Clusters of 5 Al atoms, by the substrate"], "slab": "It's one free-standing layer. Its cell has 50 atoms.", "method": "Plane-wave PAW DFT, with a dipole correction, a 2×2 k-mesh and 0.03 eV of Gaussian smearing, from which the energies are extrapolated to none. r²SCAN+rVV10 (cutoff 510 eV) chose the structures. PBEsol (510 eV) and rev-vdW-DF2 (510 eV) relaxed those again wherever they give a value, with no wider search. Each of these has its own lattice constant. In the DFT code each final energy had a search for lower electronic states with collinear spins, which doesn't try every magnetic order. There is no spin–orbit, zero-point or thermal term, and no vibrations were calculated. The free atom is in each method's lowest state, which needn't be the real atom's.", "search": "The learned potentials PET-MAD-S v1.6.0 and PET-OMat-S v1.0.0 (with D3) and a third one relaxed 470 random, grown and altered starts, and any that split or came within 4.3 Å of its periodic image was dropped. r²SCAN+rVV10 at 450 eV on a 1×1 k-mesh shifted off Γ began to relax 21 of their low structures, and went on with 8, of which 4 had the full settings. A potential also chose some of the relaxations' steps, but every structure here ends on DFT's own forces (at most 0.06 eV/Å, or 0.08 in the other relaxed methods).", "definitions": "A cluster is heaped if an atom sits on top of others, or stands over 1.2 Å above one and clearly further from the slab, so an upright one counts. Any other is called flat, and can be tilted, puckered or even three-dimensional. Either may be a saddle. One under which a bond of the slab has parted counts apart, as reacted. Reactions, alloying and defects weren't searched for. But for their difference, the energies are of the lower of flat and heaped, and a positive binding is a gain.", "known_errors": "This method missed our own marks against measurements. In r²SCAN+rVV10, dimers' binding on metals had a median error of 47% (0.09 eV; always guessing the measured median gives 34%), too strong in 6 of 14, with the right sign in 10 of 11 changes over 0.1 eV. Lone atoms' binding, nearly all on metals, had a median error of 26% (0.53 eV; always guessing the measured median gives 15%), too strong in 21 of 26, with the right sign in 48 of 62 changes over 0.1 eV. Whether the flat cluster of six is the lower gave the observed wetting in 50 of 59 pairs, and wrongly said 'wets' in 9 and 'does not wet' in 0, while guessing that metals alone are wetted gets 50. No nitride, silica or passivated face was among these. A search of twice the effort from another seed, on 25 random pairs of this sort, ended over 0.1 eV lower for 8 of 129 structures and as much higher for 1 (by at most 1.2 eV, or 11% of that one's binding against free atoms). It found 6 forms that the first hadn't, and missed 3. With a denser mesh (and a metal one layer thicker) or a wider sheet, the binding per atom of 12 clusters of four against free atoms moved by at most 0.09 eV (2%). Heaped less flat moved by at most 0.11 eV (10% of its mean size), but for one case whose new search missed the lowest heap, by 2.0 eV.", "energies_eV": {"heaped less flat, for the whole cluster (positive if flat is lower)": {"r²SCAN+rVV10": 0.08, "PBEsol": -0.03, "rev-vdW-DF2": 0.02}, "binding per atom, against lone adatoms": {"r²SCAN+rVV10": 1.69, "PBEsol": 1.66, "rev-vdW-DF2": 1.5}, "binding of the last atom, against a lone adatom": {"r²SCAN+rVV10": 2.58, "PBEsol": 2.39, "rev-vdW-DF2": 2.35}, "energy per atom over the bulk metal": {"r²SCAN+rVV10": 1.76, "PBEsol": 1.79, "rev-vdW-DF2": 1.52}, "binding per atom, against free atoms": {"r²SCAN+rVV10": 1.98, "PBEsol": 2.02, "rev-vdW-DF2": 1.82}, "binding against two clusters, of 3 and 2 atoms": {"r²SCAN+rVV10": 3.18, "PBEsol": 3.13, "rev-vdW-DF2": 2.85}}, "agreement_on_the_sign": {"heaped less flat, for the whole cluster (positive if flat is lower)": "too close to tell, as a value is within 0.05 eV of zero", "binding per atom, against lone adatoms": "all 3 methods agree"}, "structures_in_r²SCAN+rVV10": {"surface_cell_ang": [[12.5, 0.0], [6.25, 10.82]], "flat": {"shape": "planar", "raised_atoms": 0, "distances_between_neighbours_ang": [2.48, 2.5, 2.51, 2.58, 2.58, 2.76, 2.76], "each_atom's_nearest_in_the_slab_ang": ["N 3.60", "N 3.87", "N 3.60", "N 3.38", "N 3.38"], "heights_over_the_clean_slab's_highest_atom_but_H_ang": [3.54, 3.75, 3.54, 3.35, 3.36], "largest_move_of_a_slab_atom_but_H_ang": 0.1, "atoms'_Hirshfeld_moments_muB": [-0.1, 0.0, -0.1, 0.5, 0.5], "moment_of_the_cell_muB": 1.0, "highest_filled_and_lowest_empty_level_on_the_mesh_from_the_vacuum_eV": [-4.78, -3.66], "binding_within_the_cluster_lifted_off_and_frozen_eV": 9.26, "binding_of_that_frozen_cluster_to_the_slab_eV": 0.65, "distance_to_its_periodic_image_ang": 7.6, "atoms_from_its_middle_ang": ["Al -1.24 1.39 0.03", "Al 0.00 -1.06 0.24", "Al 1.23 1.40 0.03", "Al 2.47 -0.86 -0.16", "Al -2.46 -0.88 -0.15"], "nearest_slab_atoms_ang": ["N 2.49 -0.76 -3.53", "N -2.51 -0.76 -3.53", "N 1.24 1.41 -3.57", "N -1.26 1.41 -3.57", "B 3.74 -1.48 -3.51", "B -3.76 -1.48 -3.50", "B -1.26 -1.48 -3.56", "B 1.24 -1.48 -3.56", "B 2.49 0.69 -3.54", "B -2.51 0.69 -3.54", "B 1.24 2.85 -3.54", "B -1.26 2.85 -3.53", "N -0.01 -0.76 -3.61"]}, "heaped": {"shape": "three-dimensional", "raised_atoms": 1, "distances_between_neighbours_ang": [2.47, 2.48, 2.6, 2.6, 2.61, 2.82, 2.86, 3.34], "each_atom's_nearest_in_the_slab_ang": ["N 3.46", "B 3.45", "N 3.46", "N 5.19", "N 3.41"], "heights_over_the_clean_slab's_highest_atom_but_H_ang": [3.43, 3.35, 3.37, 5.06, 3.38], "largest_move_of_a_slab_atom_but_H_ang": 0.03, "atoms'_Hirshfeld_moments_muB": [0.0, 0.4, 0.0, 0.2, 0.3], "moment_of_the_cell_muB": 1.0, "highest_filled_and_lowest_empty_level_on_the_mesh_from_the_vacuum_eV": [-4.57, -3.65], "binding_within_the_cluster_lifted_off_and_frozen_eV": 9.19, "binding_of_that_frozen_cluster_to_the_slab_eV": 0.64, "distance_to_its_periodic_image_ang": 8.6, "atoms_from_its_middle_ang": ["Al -1.61 1.05 -0.29", "Al -1.33 -1.53 -0.37", "Al 0.92 1.68 -0.35", "Al 0.11 -0.48 1.34", "Al 1.91 -0.72 -0.34"], "nearest_slab_atoms_ang": ["N 1.76 -1.04 -3.73", "B -1.99 -1.77 -3.75", "N 0.51 1.12 -3.73", "N -1.99 1.12 -3.73", "N -0.74 -1.04 -3.75", "B 0.51 2.57 -3.74", "B 1.77 0.40 -3.74", "B -0.74 0.40 -3.74", "B 3.02 -1.77 -3.72", "B -1.98 2.57 -3.73", "B 0.51 -1.77 -3.73", "N -1.99 -3.21 -3.74", "N 1.76 3.29 -3.74", "B -3.24 0.40 -3.73"]}}, "lone_adatom": {"binding_against_the_free_atom_eV": {"r²SCAN+rVV10": 0.3, "PBEsol": 0.36, "rev-vdW-DF2": 0.32}, "in_r²SCAN+rVV10": {"each_atom's_nearest_in_the_slab_ang": ["N 2.65, B 2.99, B 3.01"], "heights_over_the_clean_slab's_highest_atom_but_H_ang": [2.74], "largest_move_of_a_slab_atom_but_H_ang": 0.11, "bader_charge_e": 0.12, "atoms'_Hirshfeld_moments_muB": [0.7], "moment_of_the_cell_muB": 1.0, "highest_filled_and_lowest_empty_level_on_the_mesh_from_the_vacuum_eV": [-3.21, -2.49]}}, "free_atom's_unpaired_electrons": {"r²SCAN+rVV10": 1.0, "PBEsol": 1.0, "rev-vdW-DF2": 1.0, "HSE06+D3(BJ)": 1.0}, "bulk_metal_cohesive_energy_eV": {"r²SCAN+rVV10": 3.74, "PBEsol": 3.81, "rev-vdW-DF2": 3.35}, "clean_slab_in_r²SCAN+rVV10": {"band_edges_from_the_vacuum_on_a_3x3_mesh_through_Gamma_eV": [-6.04, -0.84]}, "other_runs": "Those of the lone adatom, the clean slab and the other references are in this pair's record of two atoms, and each smaller cluster's in its own.", "run_times": ["relaxations with a learned potential, and not DFT, 5 runs (55 atoms): 1 to 13 s each on one shared H100.", "search for a cluster's structures on the learned potential PET-MAD-S v1.6.0 (55 atoms): 292 s on 8 vCPUs (Intel Xeon).", "search for a cluster's structures on the learned potential PET-OMat-S v1.0.0 (55 atoms): 205 s on 8 vCPUs (AMD EPYC).", "r²SCAN+rVV10 points of a first look at a cluster, in the DFT code, 11 runs (55 atoms): 30 to 189 s each on 8 vCPUs (AMD EPYC, AMD EPYC 9755, Intel Xeon).", "r²SCAN+rVV10 points of a first look at a cluster (first steps chosen on PET-MAD-S v1.6.0, corrected to them), in the DFT code, 5 runs (55 atoms): 77 to 181 s each on 8 vCPUs (AMD EPYC, Intel Xeon).", "r²SCAN+rVV10 points of a first look at a cluster (first steps chosen on PET-OMat-S v1.0.0, corrected to them), in the DFT code, 5 runs (55 atoms): 42 to 234 s each on 8 vCPUs (AMD EPYC, Intel Xeon).", "r²SCAN+rVV10 points that relax a cluster, in the DFT code, 3 runs (55 atoms): 22 to 28 s each on 8 vCPUs (AMD EPYC).", "r²SCAN+rVV10 points that relax a cluster (first steps chosen on PET-OMat-S v1.0.0, corrected to them), in the DFT code, 2 runs (55 atoms): 236 to 237 s each on 8 vCPUs (AMD EPYC 9755, Intel Xeon).", "r²SCAN+rVV10 points that relax a cluster, with the search for lower states, in the DFT code, 4 runs (55 atoms): 126 to 393 s each on 16 vCPUs (AMD EPYC, Intel Xeon).", "PBEsol points that relax a cluster, with the search for lower states, in the DFT code, 2 runs (55 atoms): 49 to 159 s each on 16 vCPUs (AMD EPYC, Intel Xeon).", "rev-vdW-DF2 points that relax a cluster, with the search for lower states, in the DFT code, 2 runs (55 atoms): 96 to 230 s each on 16 vCPUs (AMD EPYC, Intel Xeon).", "r²SCAN+rVV10 single points of a cluster lifted off its slab, with the search for lower states, in the DFT code, 2 runs (5 atoms): 59 to 229 s each on 8 vCPUs (AMD EPYC 9755, Intel Xeon)."]}